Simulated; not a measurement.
{"material": "Fdd2 Au₂O₃(010) on C2/m As₂Te₃(100)", "family": "junctions of semiconductors and insulators", "design": {"substrate": "As2Te3", "film": "Au2O3", "fit": 1}, "method": "One abrupt interface between two stoichiometric slabs in vacuum, at 0 K, with the film strained to the substrate. Indices are on the axes of each space group's standard setting. Each crystal was relaxed beforehand in r²SCAN+rVV10 in VASP. The learned potential PET-MAD ranked its faces and endings, and with D3 chose the arrangement, and but for magnetic metals and some other magnets set the film's thinning and inner displacements and each slab's far face, which DFT holds as they are. r²SCAN+rVV10 in our DFT code (PAW, 480 eV, dipole correction) relaxed up to 6 Å on each side of the interface, and the same atoms of each slab alone, for up to three pairs of endings. The values are those of the pair with the highest work of separation less the cost of its two cuts, which is the potential's less what the bare slabs gain in DFT. Band edges are those of the unstrained bulk crystals in HSE06, plus any spin–orbit shift from r²SCAN in VASP, lined up by the atoms' potentials in each slab's middle, and followed to the interface along any field there.", "check_against_measurements": {"summary": "The valence offsets were compared with published measurements on 103 pairs, whatever face was measured, and the conduction offsets on 40, many of them derived from measured gaps. They were 0.91 and 0.93 eV off (root mean square). Half of the valence offsets were within 0.38 eV, but 19 missed by over 1 eV, and the worst by 3.9 eV. Sorted afterwards, those with a face that is said to be made neutral by a partly filled plane, or with a warning of a field, did no better than predicting no change, and those with a gap of over 6 eV were about 1.2 eV off. The work and the dipole are unchecked. About a fifth of the library was added after this comparison: most of its magnets, ordered alloys and semimetals, every crystal of over 24 atoms, and those with Pr, Nd or a noble gas.", "properties": {"valence offset": {"bar": "missed, with a mean error in a change of 0.92 eV, against a bar of 0.35 and 1.76 for predicting no change", "least_change_taken_as_resolved": "0.95 eV"}, "conduction offset": {"bar": "missed, with a mean error in a change of 0.70 eV, against a bar of 0.35 and 1.42 for predicting no change", "least_change_taken_as_resolved": "0.95 eV"}}}, "known_limit": "Our DFT code often warns that a k-mesh, which is shifted off Γ, lacks the crystal's symmetry. For 107 bulk crystals with that warning, the HSE06 gaps were within 0.1 eV of VASP's. Its effect on the slabs is untested.", "warnings": ["Spin–orbit coupling may close or invert As₂Te₃'s gap, which these edges don't allow for, so they may be out by a few tenths of an eV.", "Nothing tests how far the two crystals would react in time, or whether this interface could be grown. Other faces, endings or oxygen contents can give very different values."], "caution": "Some of these results are doubtful; see the notes after them.", "substrate": {"formula": "As2Te3", "space_group": "C2/m", "lattice_lengths_A": [14.653, 4.022, 10.022], "face": "(100)", "cells_in_the_ending": 1, "outer_planes_before_relaxing": "Te, AsTe at 1.3 Å, AsTe at 2.6 Å", "on_the_relaxed_bare_face": "each element's outermost atom lies at a depth of 0.0 Å for Te and 1.2 Å for As", "hse06_gap_eV": 0.67, "r2scan_rvv10_gap_without_spin_orbit_coupling_eV": 0.57, "spin_orbit_coupling_included": true, "bare_ionisation_energy_eV": 4.88, "bare_electron_affinity_eV": 4.21}, "film": {"formula": "Au2O3", "space_group": "Fdd2", "lattice_lengths_A": [10.542, 12.862, 3.847], "face": "(010)", "cells_in_the_ending": 1, "outer_planes_before_relaxing": "O, Au at 0.5 Å, O at 1.1 Å, Au at 1.6 Å", "on_the_relaxed_bare_face": "each element's outermost atom lies at a depth of 0.0 Å for O and 0.5 Å for Au", "note": "The lattice lengths are the unstrained crystal's, and the bare levels the strained film's.", "hse06_gap_eV": 2.5, "r2scan_rvv10_gap_without_spin_orbit_coupling_eV": 1.28, "spin_orbit_coupling_included": true, "bare_ionisation_energy_eV": 7.55, "bare_electron_affinity_eV": 5.05}, "fit": "2 cells of Au₂O₃(010) on 1 of As₂Te₃(100), with [001] along [010], in 40.3 Å² and 110 atoms; the film is strained by +4.5% and −4.9% in the plane and +0.7% along its normal", "values": {"valence_offset_eV": -1.36, "conduction_offset_eV": 0.47, "work_of_separation_J_per_m2": 1.4, "shortest_distance_across_A": 1.88, "interface_dipole_eV": 1.31, "alignment": "straddling (type I), with the lower conduction edge in As₂Te₃ and the higher valence edge in As₂Te₃"}, "standard_errors": {}, "definitions": {"valence_offset_eV": "The film's valence edge less the substrate's.", "conduction_offset_eV": "The film's conduction edge less the substrate's.", "work_of_separation_J_per_m2": "The energy to part the interface into two relaxed slabs, with the film still strained.", "shortest_distance_across_A": "The shortest distance between an atom of the substrate and one of the film.", "interface_dipole_eV": "How far joining raises the film's levels against the substrate's, from where a common vacuum level puts them."}, "search": ["the learned potential PET-MAD, with D3's dispersion, relaxed 32 placings, and has a work of separation of 1.50 J/m² for this one", "As₂Te₃ ends, before relaxing and in one cell of its face, in Te, AsTe at 1.3 Å, AsTe at 2.6 Å", "Au₂O₃ ends, before relaxing and in one cell of its face, in O, Au at 0.5 Å, O at 1.1 Å, Au at 1.6 Å"], "other_endings": [], "bonding": "shortest distance across 1.88 Å (O–As, the film's atom first); contacts within 1.17 times their covalent radii and 0.7 Å of both atoms' shortest: O–As 5.0 per nm² at 1.88–1.89 Å, Au–Te 5.0 per nm² at 2.52–2.77 Å", "structure": {"cell_A": [[4.022, 0.0, 0.0], [0.0, 10.022, 0.0], [0.0, 0.0, 64.0]], "symbols": "Te As Te As Te Te As Te As Te Te As Te As Te Te As Te As Te Te As Te As Te Te As Te As Te Te As Te As Te Te As Te As Te O Au O Au O O Au O Au O O Au O Au O O Au O Au O O Au O Au O O Au O Au O O Au O Au O O Au O Au O O Au O Au O O Au O Au O O Au O Au O O Au O Au O O Au O Au O O Au O Au O", "substrate_atoms": 40, "positions_from_the_learned_potential_A": [[2.01, 5.13, 6.58], [4.02, 6.5, 7.78], [4.01, 1.83, 7.99], [2.0, 3.48, 9.12], [2.0, 8.78, 9.42], [4.02, 5.36, 10.14], [4.01, 0.61, 10.45], [2.0, 2.27, 11.57], [2.01, 7.55, 11.75], [0.0, 8.96, 12.95], [4.02, 4.61, 13.94], [2.01, 6.02, 15.15], [2.01, 1.3, 15.33], [4.02, 2.95, 16.44], [4.02, 8.18, 16.71], [2.01, 4.8, 17.49], [2.01, 0.01, 17.76], [4.02, 1.66, 18.87], [4.02, 6.96, 19.05], [2.01, 8.37, 20.26], [2.01, 4.02, 21.25], [0.0, 5.43, 22.45], [4.02, 0.71, 22.63], [2.01, 2.36, 23.74], [2.01, 7.59, 24.01], [4.02, 4.21, 24.8], [0.0, 9.44, 25.07], [2.01, 1.07, 26.18], [2.01, 6.37, 26.35], [0.0, 7.78, 27.56], [4.02, 3.43, 28.55], [2.03, 4.78, 29.8], [1.98, 0.2, 29.97], [3.98, 1.7, 31.3], [4.0, 7.06, 31.12], [1.97, 3.53, 32.13], [2.04, 8.7, 32.16], [4.02, 0.44, 33.76], [3.57, 4.58, 34.92], [1.75, 6.31, 33.99], [0.39, 8.19, 57.42], [1.87, 9.35, 56.9], [3.25, 0.67, 56.57], [0.02, 7.05, 55.88], [2.64, 8.36, 55.24], [3.71, 5.85, 54.23], [3.2, 9.56, 53.74], [0.5, 8.23, 53.16], [3.22, 6.89, 52.58], [3.74, 0.56, 52.1], [2.73, 8.08, 51.0], [0.2, 9.41, 50.52], [1.5, 0.73, 49.92], [2.21, 7.08, 49.34], [0.72, 8.4, 48.86], [1.72, 5.89, 47.76], [1.2, 9.57, 47.28], [2.51, 8.24, 46.69], [1.2, 6.9, 46.1], [1.72, 0.56, 45.62], [0.72, 8.08, 44.52], [2.21, 9.41, 44.04], [3.51, 0.73, 43.45], [0.2, 7.08, 42.86], [2.73, 8.4, 42.38], [3.73, 5.89, 41.28], [3.22, 9.6, 40.81], [0.5, 8.25, 40.24], [3.23, 6.91, 39.64], [3.72, 0.61, 39.16], [2.74, 8.11, 38.13], [0.17, 9.44, 37.57], [1.45, 0.72, 36.83], [2.16, 7.2, 36.34], [0.62, 8.37, 35.99], [2.4, 3.18, 57.42], [3.88, 4.33, 56.9], [1.24, 5.68, 56.57], [2.04, 2.04, 55.88], [0.63, 3.35, 55.24], [1.7, 0.84, 54.23], [1.19, 4.55, 53.74], [2.51, 3.22, 53.16], [1.21, 1.88, 52.58], [1.72, 5.57, 52.1], [0.72, 3.07, 51.0], [2.21, 4.4, 50.52], [3.51, 5.74, 49.92], [0.2, 2.06, 49.34], [2.73, 3.39, 48.86], [3.73, 0.88, 47.76], [3.21, 4.56, 47.28], [0.5, 3.23, 46.69], [3.21, 1.89, 46.1], [3.74, 5.57, 45.62], [2.73, 3.07, 44.52], [0.2, 4.4, 44.04], [1.5, 5.74, 43.45], [2.21, 2.06, 42.86], [0.72, 3.39, 42.38], [1.72, 0.88, 41.28], [1.21, 4.58, 40.81], [2.51, 3.24, 40.22], [1.19, 1.92, 39.63], [1.74, 5.58, 39.12], [0.66, 3.09, 38.08], [2.13, 4.35, 37.56], [3.5, 5.56, 36.53], [0.07, 1.95, 36.18], [2.51, 3.33, 35.83]], "relaxed_positions_A": [[2.01, 5.13, 6.58], [4.02, 6.5, 7.78], [4.01, 1.83, 7.99], [2.0, 3.48, 9.12], [2.0, 8.78, 9.42], [4.02, 5.36, 10.14], [4.01, 0.61, 10.45], [2.0, 2.27, 11.57], [2.01, 7.55, 11.75], [0.0, 8.96, 12.95], [4.02, 4.61, 13.94], [2.01, 6.02, 15.15], [2.01, 1.3, 15.33], [4.02, 2.95, 16.44], [4.02, 8.18, 16.71], [2.01, 4.8, 17.49], [2.01, 0.01, 17.76], [4.02, 1.66, 18.87], [4.02, 6.96, 19.05], [2.01, 8.37, 20.26], [2.01, 4.02, 21.25], [0.0, 5.43, 22.45], [4.02, 0.71, 22.63], [2.01, 2.36, 23.74], [2.01, 7.59, 24.01], [4.02, 4.21, 24.8], [0.0, 9.44, 25.07], [2.01, 1.07, 26.18], [2.01, 6.37, 26.35], [0.0, 7.78, 27.56], [4.02, 3.43, 28.55], [2.01, 4.85, 29.7], [2.0, 0.35, 29.95], [3.98, 1.86, 31.3], [4.02, 7.29, 31.13], [1.99, 3.72, 32.06], [2.03, 8.86, 32.18], [4.05, 0.59, 33.8], [3.57, 4.65, 34.93], [1.74, 6.4, 34.01], [0.41, 8.18, 57.41], [1.89, 9.34, 56.89], [3.28, 0.67, 56.55], [0.05, 7.04, 55.86], [2.66, 8.35, 55.22], [3.73, 5.84, 54.21], [3.22, 9.56, 53.72], [0.52, 8.22, 53.14], [3.24, 6.88, 52.56], [3.76, 0.56, 52.08], [2.75, 8.07, 50.98], [0.22, 9.4, 50.5], [1.53, 0.72, 49.91], [2.23, 7.07, 49.32], [0.74, 8.39, 48.84], [1.74, 5.89, 47.74], [1.22, 9.57, 47.26], [2.53, 8.23, 46.67], [1.22, 6.89, 46.08], [1.75, 0.56, 45.6], [0.74, 8.07, 44.5], [2.23, 9.4, 44.02], [3.54, 0.72, 43.43], [0.22, 7.07, 42.84], [2.75, 8.39, 42.36], [3.76, 5.89, 41.27], [3.23, 9.59, 40.8], [0.51, 8.24, 40.23], [3.24, 6.91, 39.63], [3.74, 0.61, 39.16], [2.75, 8.13, 38.15], [0.18, 9.44, 37.58], [1.47, 0.71, 36.83], [2.14, 7.24, 36.35], [0.57, 8.39, 35.98], [2.42, 3.17, 57.41], [3.9, 4.33, 56.89], [1.26, 5.68, 56.55], [2.06, 2.03, 55.86], [0.65, 3.34, 55.22], [1.72, 0.83, 54.21], [1.21, 4.54, 53.72], [2.53, 3.21, 53.14], [1.23, 1.87, 52.56], [1.75, 5.57, 52.08], [0.74, 3.06, 50.98], [2.23, 4.39, 50.5], [3.54, 5.73, 49.91], [0.22, 2.06, 49.32], [2.75, 3.38, 48.84], [3.76, 0.87, 47.74], [3.23, 4.56, 47.26], [0.52, 3.22, 46.67], [3.23, 1.88, 46.08], [3.76, 5.57, 45.6], [2.75, 3.06, 44.5], [0.22, 4.39, 44.02], [1.53, 5.73, 43.43], [2.23, 2.06, 42.84], [0.74, 3.38, 42.36], [1.74, 0.87, 41.27], [1.22, 4.58, 40.79], [2.52, 3.24, 40.19], [1.2, 1.9, 39.62], [1.74, 5.59, 39.11], [0.66, 3.06, 38.07], [2.13, 4.34, 37.54], [3.49, 5.59, 36.56], [0.11, 1.98, 36.2], [2.57, 3.34, 35.84]], "largest_force_eV_per_A": 0.076}, "notes_on_the_results": {"warnings": ["The slab of Au₂O₃ carries a field, by which its levels are put 0.14 eV lower at the interface than in its middle. The values are less sure for that.", "Alone, the slab of Au₂O₃ has states deep in its gap, as a face that isn't fully reconstructed does. Its bare levels, the dipole and the work may therefore be far from a real surface's, and so may the line-up where the crystals hardly bond.", "The joined cell has rearranged, moving an atom of As in As₂Te₃ by 1.8 Å, and another search could end elsewhere."]}, "run_times": ["structure search with the learned potential PET-MAD and D3 (110 atoms): 358 s on 16 vCPUs (AMD EPYC).", "r²SCAN+rVV10 potentials and edges of a bulk crystal in our DFT code, 2 runs (10 atoms): 6 to 10 s each on 16 vCPUs (AMD EPYC).", "HSE06 band edges of a bulk crystal in our DFT code, 2 runs (10 atoms): 13 to 19 s each on 16 vCPUs (AMD EPYC).", "r²SCAN+rVV10 relaxation of a slab in our DFT code, 3 runs (40 to 110 atoms): 52 to 1,067 s each on 16 vCPUs (AMD EPYC, Intel Xeon).", "r²SCAN+rVV10 single point of a slab in our DFT code, 3 runs (40 to 110 atoms): 39 to 158 s each on 16 vCPUs (Intel Xeon)."]}